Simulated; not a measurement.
{"formula": "CuTiPSe5", "space_group": "P-1", "property": "effective masses", "method": {"name": "r²SCAN+rVV10 without spin–orbit coupling or phonons, as the bare bands' conductivity masses, averaged over each edge's carriers at 300 K", "program": "The DFT code and BoltzTraP2 26.3.1"}, "notes": ["The layers lie in the ac plane.", "A carrier's mass is the harmonic mean over directions.", "The distance to the next band is the least at one k-point, among the states within 0.1 eV of the edge.", "Values are capped at 50 mₑ. A heavier mass is only rough, and the interpolation's noise can make it far too light.", "Coordinates of k are in the reciprocal axes of the conventional cell.", "The remaining notes are on the crystal's structure and ground state.", "r²SCAN+rVV10 puts Cu's and Ag's filled d levels too high, so such a compound's gap is typically 0.6 to 1.1 eV too narrow, and can close."], "caution": "Some of these results are doubtful; see the notes after them.", "values": {"electron_mass_mₑ": 1.5, "electron_masses_by_direction_mₑ": {"along a": 0.62, "at 12° from the normal to the ac plane": 2.5, "normal to the ab plane": "over 50"}, "electron_mass_within_layers_mₑ": 1.2, "electron_density_of_states_mass_mₑ": 2.4, "effective_density_of_conduction_states_at_300_K_per_cm3": 9.3e+19, "conduction_bottom_at": "Γ", "distance_to_the_next_conduction_band_eV": 0.0, "hole_mass_mₑ": 1.4, "hole_masses_by_direction_mₑ": {"along a": 0.47, "at 18° from [011]": 23, "at 25° from [01−1]": "over 50"}, "hole_mass_within_layers_mₑ": 0.93, "hole_density_of_states_mass_mₑ": 4.6, "effective_density_of_valence_states_at_300_K_per_cm3": 2.5e+20, "valence_top_at": "zone-boundary point k = (0, 0.5, 0.5)", "distance_to_the_next_valence_band_eV": 0.0}, "structure": {"cell": {"a": 7.29, "b": 7.202, "c": 15.276, "alpha": 78.32, "beta": 89.96, "gamma": 76.75}, "sites": [["Cu", "2i", 0.0355, 0.3471, 0.3714], ["Cu", "2i", 0.447, 0.732, 0.8628], ["Ti", "2i", 0.2256, 0.4997, 0.4998], ["Ti", "2i", 0.2727, 0.5028, 0.9999], ["P", "2i", 0.0649, 0.2148, 0.1554], ["P", "2i", 0.4636, 0.6578, 0.6478], ["Se", "2i", 0.0088, 0.4596, 0.8848], ["Se", "2i", 0.0616, 0.2289, 0.529], ["Se", "2i", 0.0925, 0.0806, 0.2943], ["Se", "2i", 0.1534, 0.8667, 0.9257], ["Se", "2i", 0.2516, 0.5549, 0.3283], ["Se", "2i", 0.275, 0.4438, 0.6717], ["Se", "2i", 0.3191, 0.1395, 0.0716], ["Se", "2i", 0.4122, 0.8996, 0.7113], ["Se", "2i", 0.4393, 0.7597, 0.4997], ["Se", "2i", 0.4754, 0.612, 0.1003]], "relaxed_in": "r²SCAN+rVV10", "starting_structure": "a guess, made by putting other elements into another crystal's structure, and relaxing or resizing it with learned potentials"}, "ground_state": {"method": "r²SCAN+rVV10", "program": "dft", "energy_above_hull_meV_per_atom": 0, "magnetic_order": "none"}, "notes_on_the_results": {"notes": ["Electrons, whose edge lies at Γ: 0.62 mₑ along a, 2.52 at 12° from the normal to the ac plane and 110 normal to the ab plane, with a harmonic mean of 1.49. Within the layers the mass runs from 0.62 mₑ along a to 38.2 along c, with a harmonic mean of 1.23. Their density-of-states mass, with all bands and valleys, is 2.40 mₑ. At the edge's own wavevector, the next band lies 0.05 eV higher. Among the states within 0.1 eV of the edge, that vertical distance falls to zero.", "Holes, whose edge lies at the zone-boundary point k = (0, 0.5, 0.5): 0.47 mₑ along a, 22.8 at 18° from [011] and 86 at 25° from [01−1], with a harmonic mean of 1.38. Within the layers the mass runs from 0.47 mₑ along a to 32.3 along c, with a harmonic mean of 0.93. Their density-of-states mass, with all bands and valleys, is 4.60 mₑ. At the edge's own wavevector, the next band lies 0.03 eV lower. Among the states within 0.1 eV of the edge, that vertical distance falls to zero.", "The gap of these bands, 0.38 eV, is well under HSE06's with spin–orbit coupling, 0.93, so their edges may be other states than the real ones, or have other shapes."], "on_the_method": {"known_error": "These bands' gap is far from HSE06's, which our tests don't cover, and a light band's mass can then be off by a factor of two or more."}}, "run_times": {"this_property": ["r²SCAN+rVV10 single point with band energies, 6 runs (32 atoms, 36 k-points): from 23 s (bands at 7 k-points) to 3.2 min (bands at 270 k-points) on 16 vCPUs (AMD EPYC), summing to 12 min.", "BoltzTraP2, band interpolation and Boltzmann transport (32 atoms, 7 bands, 455 irreducible k-points): 14 s on 4 vCPUs (AMD EPYC).", "Together these used 3.3 vCPU-hours."]}}